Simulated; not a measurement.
{"series": "The 180° wall on (21-30), an IDB* with a kink every 2½ cells, whose step moves those kinks, in GaN, on its own relaxed lattice, with a defect at (0.667, 0.333, 0) of the non-polar parent's cell, in a supercell of 216 sites", "what_changes": "the defect", "about": "These values are gathered from the members' own records, and the series may have further members that aren't given here. A pair of members is compared in the methods that have both. The methods disagree on it if two put it in opposite orders, each by more than any stated margin, and it's otherwise too close to tell if one is within that margin. Signs are counted likewise. A percentage is null where the mean size is within the margin. Agreement between methods doesn't show that they're right.", "quantities": [{"quantity": "the defect's binding energy to the wall, in eV", "methods_and_checks": ["Plane-wave PAW DFT at 0 K in the DFT code. The structures are r²SCAN+rVV10's, and the other methods are single points on those, scaled to their own lattices. No measured binding energy was found. In cells of 1.5 to 2.25 times the area, those of 54 cases in wurtzites changed on average by 7% of their mean size (one more took another form), three in PbTiO₃ by 27% and nine in HfO₂ by 23%."], "members": [{"member": "As in place of N, neutral", "r²SCAN+rVV10": 0.043, "r²SCAN": 0.042, "PBEsol": 0.038, "LDA": 0.039, "HSE06": 0.043}, {"member": "F in place of N, with a charge of +2", "r²SCAN+rVV10": 0.36, "r²SCAN": 0.348, "PBEsol": 0.339, "LDA": 0.357, "HSE06": 0.352}, {"member": "O in place of N, with a charge of +1", "r²SCAN+rVV10": 0.198, "r²SCAN": 0.195, "PBEsol": 0.19, "LDA": 0.197, "HSE06": 0.198}, {"member": "P in place of N, neutral", "r²SCAN+rVV10": 0.033, "r²SCAN": 0.032, "PBEsol": 0.029, "LDA": 0.029, "HSE06": 0.034}, {"member": "a proton bound to N, with a charge of +1", "r²SCAN+rVV10": 0.59, "r²SCAN": 0.55, "PBEsol": 0.551, "LDA": 0.589, "HSE06": 0.555}, {"member": "a vacancy of N, with a charge of +1", "r²SCAN+rVV10": 0.315, "r²SCAN": 0.302, "PBEsol": 0.286, "LDA": 0.304, "HSE06": 0.284}, {"member": "a vacancy of N, with a charge of +3", "note": "In r²SCAN+rVV10 the filled and empty levels of one structure lie only 0.03 eV apart, so its charges may not be where they are named. In r²SCAN+rVV10 the cell's moment differs by 2.0 µB between the structures. In r²SCAN+rVV10 the DFT code warned of no_initial_moments. In r²SCAN the filled and empty levels of one structure lie only 0.01 eV apart, so its charges may not be where they are named. In PBEsol the filled and empty levels of one structure lie only 0.00 eV apart, so its charges may not be where they are named. In LDA the filled and empty levels of one structure lie only 0.00 eV apart, so its charges may not be where they are named. In HSE06 the filled and empty levels of one structure lie only 0.02 eV apart, so its charges may not be where they are named. In HSE06 the DFT code warned of excitonic_instability and gap_may_close.", "r²SCAN+rVV10": 0.463, "r²SCAN": 0.441, "PBEsol": 0.431, "LDA": 0.458, "HSE06": 0.437}], "agreement": {"margin": 0.02, "all methods": {"on_each_member's_sign": {"agree": 7, "disagree": 0}, "on_each_pair's_order": {"agree": 20, "disagree": 0, "too_close_to_tell": 1}}, "r²SCAN against r²SCAN+rVV10": {"on_each_member's_sign": {"agree": 7, "disagree": 0}, "on_each_pair's_order": {"agree": 20, "disagree": 0, "too_close_to_tell": 1}, "mean_difference": -0.0131, "mean_absolute_difference_as_percent_of_the_mean_size": 4.6, "mean_absolute_difference_in_changes_between_members_as_percent_of_their_mean_size": 6.3}, "PBEsol against r²SCAN+rVV10": {"on_each_member's_sign": {"agree": 7, "disagree": 0}, "on_each_pair's_order": {"agree": 20, "disagree": 0, "too_close_to_tell": 1}, "mean_difference": -0.0197, "mean_absolute_difference_as_percent_of_the_mean_size": 6.9, "mean_absolute_difference_in_changes_between_members_as_percent_of_their_mean_size": 6.7}, "LDA against r²SCAN+rVV10": {"on_each_member's_sign": {"agree": 7, "disagree": 0}, "on_each_pair's_order": {"agree": 20, "disagree": 0, "too_close_to_tell": 1}, "mean_difference": -0.00414, "mean_absolute_difference_as_percent_of_the_mean_size": 1.4, "mean_absolute_difference_in_changes_between_members_as_percent_of_their_mean_size": 1.5}, "HSE06 against r²SCAN+rVV10": {"on_each_member's_sign": {"agree": 7, "disagree": 0}, "on_each_pair's_order": {"agree": 20, "disagree": 0, "too_close_to_tell": 1}, "mean_difference": -0.0141, "mean_absolute_difference_as_percent_of_the_mean_size": 5.0, "mean_absolute_difference_in_changes_between_members_as_percent_of_their_mean_size": 7.3}}}, {"quantity": "the barrier of the step through the defect, as the mean of its two directions, less the clean wall's, in eV", "methods_and_checks": ["Plane-wave PAW DFT at 0 K in the DFT code. The structures are r²SCAN+rVV10's, and the other methods are single points on those, scaled to their own lattices. These barriers are for a periodic cell, and none has been checked against a measurement. In AlN eight defects' effects on one changed by 100% of their mean size, on average, in a cell of twice the area."], "members": [{"member": "As in place of N, neutral", "r²SCAN+rVV10": -0.235, "r²SCAN": -0.219, "PBEsol": -0.241, "LDA": -0.251, "HSE06": -0.209}, {"member": "F in place of N, with a charge of +2", "r²SCAN+rVV10": -0.443, "r²SCAN": -0.414, "PBEsol": -0.427, "LDA": -0.457, "HSE06": -0.388}, {"member": "O in place of N, with a charge of +1", "r²SCAN+rVV10": -0.172, "r²SCAN": -0.166, "PBEsol": -0.169, "LDA": -0.176, "HSE06": -0.161}, {"member": "P in place of N, neutral", "r²SCAN+rVV10": -0.153, "r²SCAN": -0.139, "PBEsol": -0.157, "LDA": -0.168, "HSE06": -0.131}, {"member": "a proton bound to N, with a charge of +1", "r²SCAN+rVV10": -0.347, "r²SCAN": -0.347, "PBEsol": -0.335, "LDA": -0.388, "HSE06": -0.336}, {"member": "a vacancy of N, with a charge of +1", "r²SCAN+rVV10": -0.43, "r²SCAN": -0.405, "PBEsol": -0.398, "LDA": -0.426, "HSE06": -0.382}, {"member": "a vacancy of N, with a charge of +3", "note": "In r²SCAN+rVV10 the filled and empty levels of one structure lie only 0.03 eV apart, so its charges may not be where they are named. In r²SCAN+rVV10 the cell's moment differs by 2.0 µB between the structures. In r²SCAN+rVV10 the DFT code warned of no_initial_moments. In r²SCAN the filled and empty levels of one structure lie only 0.01 eV apart, so its charges may not be where they are named. In PBEsol the filled and empty levels of one structure lie only 0.00 eV apart, so its charges may not be where they are named. In LDA the filled and empty levels of one structure lie only 0.00 eV apart, so its charges may not be where they are named. In HSE06 the filled and empty levels of one structure lie only 0.02 eV apart, so its charges may not be where they are named. In HSE06 the DFT code warned of excitonic_instability and gap_may_close.", "r²SCAN+rVV10": -0.697, "r²SCAN": -0.667, "PBEsol": -0.68, "LDA": -0.712, "HSE06": -0.653}], "agreement": {"margin": 0.02, "all methods": {"on_each_member's_sign": {"agree": 7, "disagree": 0}, "on_each_pair's_order": {"agree": 19, "disagree": 0, "too_close_to_tell": 2}}, "r²SCAN against r²SCAN+rVV10": {"on_each_member's_sign": {"agree": 7, "disagree": 0}, "on_each_pair's_order": {"agree": 19, "disagree": 0, "too_close_to_tell": 2}, "mean_difference": 0.0171, "mean_absolute_difference_as_percent_of_the_mean_size": 4.8, "mean_absolute_difference_in_changes_between_members_as_percent_of_their_mean_size": 6.2}, "PBEsol against r²SCAN+rVV10": {"on_each_member's_sign": {"agree": 7, "disagree": 0}, "on_each_pair's_order": {"agree": 19, "disagree": 0, "too_close_to_tell": 2}, "mean_difference": 0.01, "mean_absolute_difference_as_percent_of_the_mean_size": 3.6, "mean_absolute_difference_in_changes_between_members_as_percent_of_their_mean_size": 7.1}, "LDA against r²SCAN+rVV10": {"on_each_member's_sign": {"agree": 7, "disagree": 0}, "on_each_pair's_order": {"agree": 19, "disagree": 0, "too_close_to_tell": 2}, "mean_difference": -0.0144, "mean_absolute_difference_as_percent_of_the_mean_size": 4.4, "mean_absolute_difference_in_changes_between_members_as_percent_of_their_mean_size": 6.8}, "HSE06 against r²SCAN+rVV10": {"on_each_member's_sign": {"agree": 7, "disagree": 0}, "on_each_pair's_order": {"agree": 19, "disagree": 0, "too_close_to_tell": 2}, "mean_difference": 0.031, "mean_absolute_difference_as_percent_of_the_mean_size": 8.8, "mean_absolute_difference_in_changes_between_members_as_percent_of_their_mean_size": 9.6}}}, {"quantity": "the highest climb to pass the defect, in the harder direction, less the clean wall's barrier, in eV", "methods_and_checks": ["Plane-wave PAW DFT at 0 K in the DFT code. The structures are r²SCAN+rVV10's, and the other methods are single points on those, scaled to their own lattices. These barriers are for a periodic cell, and none has been checked against a measurement. In AlN eight defects' effects on one changed by 100% of their mean size, on average, in a cell of twice the area."], "members": [{"member": "As in place of N, neutral", "r²SCAN+rVV10": 0.17, "r²SCAN": 0.18, "PBEsol": 0.158, "LDA": 0.156, "HSE06": 0.198}, {"member": "F in place of N, with a charge of +2", "r²SCAN+rVV10": 0.452, "r²SCAN": 0.441, "PBEsol": 0.423, "LDA": 0.441, "HSE06": 0.456}, {"member": "O in place of N, with a charge of +1", "r²SCAN+rVV10": 0.23, "r²SCAN": 0.228, "PBEsol": 0.22, "LDA": 0.226, "HSE06": 0.236}, {"member": "P in place of N, neutral", "r²SCAN+rVV10": 0.177, "r²SCAN": 0.189, "PBEsol": 0.165, "LDA": 0.165, "HSE06": 0.202}, {"member": "a proton bound to N, with a charge of +1", "r²SCAN+rVV10": 0.682, "r²SCAN": 0.642, "PBEsol": 0.635, "LDA": 0.674, "HSE06": 0.653}, {"member": "a vacancy of N, with a charge of +1", "r²SCAN+rVV10": 0.315, "r²SCAN": 0.302, "PBEsol": 0.286, "LDA": 0.305, "HSE06": 0.286}, {"member": "a vacancy of N, with a charge of +3", "note": "In r²SCAN+rVV10 the filled and empty levels of one structure lie only 0.03 eV apart, so its charges may not be where they are named. In r²SCAN+rVV10 the cell's moment differs by 2.0 µB between the structures. In r²SCAN+rVV10 the DFT code warned of no_initial_moments. In r²SCAN the filled and empty levels of one structure lie only 0.01 eV apart, so its charges may not be where they are named. In PBEsol the filled and empty levels of one structure lie only 0.00 eV apart, so its charges may not be where they are named. In LDA the filled and empty levels of one structure lie only 0.00 eV apart, so its charges may not be where they are named. In HSE06 the filled and empty levels of one structure lie only 0.02 eV apart, so its charges may not be where they are named. In HSE06 the DFT code warned of excitonic_instability and gap_may_close.", "r²SCAN+rVV10": 0.492, "PBEsol": 0.432, "LDA": 0.458}]}]}